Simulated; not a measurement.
{"series": "Single impacts of Ar at 35 eV on Si(100)-(2×1), with one H on each dimer atom, along the normal", "what_changes": "the aim", "about": "These values are gathered from the members' own records, and the series may have further members that aren't given here. A pair of members is compared in the methods that have both. The methods disagree on it if two put it in opposite orders, each by more than any stated margin, and it's otherwise too close to tell if one is within that margin. Signs are counted likewise. A percentage is null where the mean size is within the margin. Agreement between methods doesn't show that they're right.", "quantities": [{"quantity": "the share of its energy that the projectile takes away, in %", "methods_and_checks": ["Each value is from one trajectory of a neutral atom into a slab at rest, by Born–Oppenheimer dynamics in VASP in the functional that is named. It hasn't been checked against measurements. The periodic cells are small, which can change what leaves and the damage. Such cells were tested against much larger ones with Ar, on a learned potential. Where either cell lost an atom off its top, both lost as many in about 70%. The counts of broken bonds differed by 28% of their mean. Bonds are judged by distance."], "members": [{"member": "a point 0.1 Å from the highest Si atom", "note": "In r²SCAN: The Ar is reflected, and keeps 1.25 eV (3.6% of its energy). Nothing else leaves within 452 fs. Once relaxed, atoms of the slab that have moved by over 1 Å: 2 Si and 1 H (the deepest began 1.2 Å beneath the host's top), of which 2 took a like atom's place. The furthest move is 10.45 Å. Bonds between its remaining atoms that are broken: 5 Si–Si and 1 Si–H. New ones: 5 Si–Si and 2 Si–H (1.56 to 2.43 Å). Its own record lists a doubt.", "r²SCAN": 3.6}, {"member": "a point 0.1 Å from the middle of the widest gap between the top atoms", "note": "In r²SCAN: The Ar hasn't left by the end, when it's 3.1 Å beneath the host's top, with 0.1 eV of kinetic energy. Knocked out through the back: Si. The impact reaches the slab's back, so the slab wasn't relaxed. Its own record lists a doubt.", "r²SCAN": 0.0}, {"member": "point 1 of an evenly scattered sequence", "note": "In r²SCAN: The Ar hasn't left by the end, when it's 3.0 Å beneath the host's top, with 0.1 eV of kinetic energy. Knocked out through the back: Si. The impact reaches the slab's back, so the slab wasn't relaxed. Its own record lists a doubt.", "r²SCAN": 0.0}]}, {"quantity": "the projectile's greatest depth beneath the host's highest atom, in Å", "methods_and_checks": ["Each value is from one trajectory of a neutral atom into a slab at rest, by Born–Oppenheimer dynamics in VASP in the functional that is named. It hasn't been checked against measurements."], "members": [{"member": "a point 0.1 Å from the highest Si atom", "note": "Its own record lists a doubt.", "r²SCAN": -0.31}, {"member": "a point 0.1 Å from the middle of the widest gap between the top atoms", "note": "Its own record lists a doubt.", "r²SCAN": 3.8}, {"member": "point 1 of an evenly scattered sequence", "note": "Its own record lists a doubt.", "r²SCAN": 3.8}]}, {"quantity": "the greatest kinetic energy of any of the slab's atoms, in eV", "methods_and_checks": ["Each value is from one trajectory of a neutral atom into a slab at rest, by Born–Oppenheimer dynamics in VASP in the functional that is named. It hasn't been checked against measurements."], "members": [{"member": "a point 0.1 Å from the highest Si atom", "note": "Its own record lists a doubt.", "r²SCAN": 22.42}, {"member": "a point 0.1 Å from the middle of the widest gap between the top atoms", "note": "Its own record lists a doubt.", "r²SCAN": 21.77}, {"member": "point 1 of an evenly scattered sequence", "note": "Its own record lists a doubt.", "r²SCAN": 21.82}]}, {"quantity": "the potential energy at the step with the greatest force on the projectile, in eV", "methods_and_checks": ["Single points in VASP on structures from one r²SCAN trajectory for each member, counted from the slab at rest and the projectile far away. All the methods share those structures, and what an impact leaves is partly chance, so their agreement doesn't make a jump between members a trend. No such energy has been checked against a measurement."], "members": [{"member": "a point 0.1 Å from the highest Si atom", "note": "Its own record lists a doubt.", "r²SCAN": 14.97, "r²SCAN+rVV10": 14.8, "PBEsol": 14.2, "RPBE": 15.4, "HSE06": 15.07}, {"member": "a point 0.1 Å from the middle of the widest gap between the top atoms", "note": "Its own record lists a doubt.", "r²SCAN": 18.06, "r²SCAN+rVV10": 17.88, "PBEsol": 17.12, "RPBE": 18.61}, {"member": "point 1 of an evenly scattered sequence", "note": "Its own record lists a doubt.", "r²SCAN": 17.89, "r²SCAN+rVV10": 17.71, "PBEsol": 16.95, "RPBE": 18.44}], "agreement": {"margin": 0.2, "all methods": {"on_each_member's_sign": {"agree": 3, "disagree": 0}, "on_each_pair's_order": {"agree": 2, "disagree": 0, "too_close_to_tell": 1}}, "r²SCAN+rVV10 against r²SCAN": {"on_each_member's_sign": {"agree": 3, "disagree": 0}, "on_each_pair's_order": {"agree": 2, "disagree": 0, "too_close_to_tell": 1}, "mean_difference": -0.177, "mean_absolute_difference_as_percent_of_the_mean_size": 1.0, "mean_absolute_difference_in_changes_between_members_as_percent_of_their_mean_size": 0.3}, "PBEsol against r²SCAN": {"on_each_member's_sign": {"agree": 3, "disagree": 0}, "on_each_pair's_order": {"agree": 2, "disagree": 0, "too_close_to_tell": 1}, "mean_difference": -0.883, "mean_absolute_difference_as_percent_of_the_mean_size": 5.2, "mean_absolute_difference_in_changes_between_members_as_percent_of_their_mean_size": 5.5}, "RPBE against r²SCAN": {"on_each_member's_sign": {"agree": 3, "disagree": 0}, "on_each_pair's_order": {"agree": 2, "disagree": 0, "too_close_to_tell": 1}, "mean_difference": 0.51, "mean_absolute_difference_as_percent_of_the_mean_size": 3.0, "mean_absolute_difference_in_changes_between_members_as_percent_of_their_mean_size": 3.9}}}]}